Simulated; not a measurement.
{"material": "Ia-3 Lu₂O₃(110) on F-43m InP(110)", "family": "junctions of semiconductors and insulators", "design": {"substrate": "InP", "film": "Lu2O3", "fit": 1}, "method": "One abrupt interface between two stoichiometric slabs in vacuum, at 0 K, with the film strained to the substrate. Indices are on the axes of each space group's standard setting. Each crystal was relaxed beforehand in r²SCAN+rVV10 in VASP. The learned potential PET-MAD ranked its faces and endings, and with D3 chose the arrangement, and but for magnetic metals and some other magnets set the film's thinning and inner displacements and each slab's far face, which DFT holds as they are. r²SCAN+rVV10 in our DFT code (PAW, 480 eV, dipole correction) relaxed up to 6 Å on each side of the interface, and the same atoms of each slab alone, for up to three pairs of endings. The values are those of the pair with the highest work of separation less the cost of its two cuts, which is the potential's less what the bare slabs gain in DFT. Band edges are those of the unstrained bulk crystals in HSE06, plus any spin–orbit shift from r²SCAN in VASP, lined up by the atoms' potentials in each slab's middle, and followed to the interface along any field there.", "check_against_measurements": {"summary": "The valence offsets were compared with published measurements on 103 pairs, whatever face was measured, and the conduction offsets on 40, many of them derived from measured gaps. They were 0.91 and 0.93 eV off (root mean square). Half of the valence offsets were within 0.38 eV, but 19 missed by over 1 eV, and the worst by 3.9 eV. Sorted afterwards, those with a face that is said to be made neutral by a partly filled plane, or with a warning of a field, did no better than predicting no change, and those with a gap of over 6 eV were about 1.2 eV off. The work and the dipole are unchecked. About a fifth of the library was added after this comparison: most of its magnets, ordered alloys and semimetals, every crystal of over 24 atoms, and those with Pr, Nd or a noble gas.", "properties": {"valence offset": {"bar": "missed, with a mean error in a change of 0.92 eV, against a bar of 0.35 and 1.76 for predicting no change", "least_change_taken_as_resolved": "0.95 eV"}, "conduction offset": {"bar": "missed, with a mean error in a change of 0.70 eV, against a bar of 0.35 and 1.42 for predicting no change", "least_change_taken_as_resolved": "0.95 eV"}}}, "warnings": ["The 4f electrons of Lu are held in the core, as for a trivalent atom, by pslibrary's PAW files with an added f projector that was set by agreement with VASP.", "Only those faces of Lu₂O₃ that have small cells were tried, so it may have one of lower energy.", "Nothing tests how far the two crystals would react in time, or whether this interface could be grown. Other faces, endings or oxygen contents can give very different values."], "caution": "Some of these results are doubtful; see the notes after them.", "substrate": {"formula": "InP", "space_group": "F-43m", "face": "(110)", "cells_in_the_ending": 1, "outer_planes_before_relaxing": "InP, InP at 2.1 Å", "on_the_relaxed_bare_face": "each element's outermost atom lies at a depth of 0.0 Å for P and 0.7 Å for In", "hse06_gap_eV": 1.38, "r2scan_rvv10_gap_without_spin_orbit_coupling_eV": 1.06, "spin_orbit_coupling_included": true, "bare_ionisation_energy_eV": 5.62, "bare_electron_affinity_eV": 4.23}, "film": {"formula": "Lu2O3", "space_group": "Ia-3", "face": "(110)", "cells_in_the_ending": 1, "outer_planes_before_relaxing": "Lu₃O₃, LuO₃ at 0.4 Å, LuO₃ at 1.8 Å, Lu₃O₂ at 2.2 Å", "on_the_relaxed_bare_face": "each element's outermost atom lies at a depth of 0.0 Å for O and 0.1 Å for Lu", "note": "The lattice lengths are the unstrained crystal's, and the bare levels the strained film's.", "hse06_gap_eV": 5.72, "r2scan_rvv10_gap_without_spin_orbit_coupling_eV": 4.64, "spin_orbit_coupling_included": true, "bare_ionisation_energy_eV": 6.01, "bare_electron_affinity_eV": 0.3}, "fit": "2 cells of Lu₂O₃(110) on 6 of InP(110), with [001] along [1-1-1], in 147.0 Å² and 332 atoms; the film is strained by −0.4% and −0.4% in the plane and +0.5% along its normal", "values": {"valence_offset_eV": -1.89, "conduction_offset_eV": 2.44, "work_of_separation_J_per_m2": 0.75, "shortest_distance_across_A": 2.19, "interface_dipole_eV": -1.49, "alignment": "straddling (type I), with the lower conduction edge in InP and the higher valence edge in InP"}, "standard_errors": {}, "definitions": {"valence_offset_eV": "The film's valence edge less the substrate's.", "conduction_offset_eV": "The film's conduction edge less the substrate's.", "work_of_separation_J_per_m2": "The energy to part the interface into two relaxed slabs, with the film still strained.", "shortest_distance_across_A": "The shortest distance between an atom of the substrate and one of the film.", "interface_dipole_eV": "How far joining raises the film's levels against the substrate's, from where a common vacuum level puts them."}, "search": ["the learned potential PET-MAD, with D3's dispersion, relaxed 64 placings of 2 pairs of endings, and has a work of separation of 0.79 J/m² for this one", "InP ends, before relaxing and in one cell of its face, in InP, InP at 2.1 Å", "Lu₂O₃ ends, before relaxing and in one cell of its face, in Lu₃O₃, LuO₃ at 0.4 Å, LuO₃ at 1.8 Å, Lu₃O₂ at 2.2 Å"], "other_endings": ["in the same DFT with Lu₂O₃ ending in LuO₃, Lu₃O₂ at 0.4 Å, O at 0.6 Å, Lu₃O₃ at 2.0 Å, which ranks 0.06 J/m² behind: valence offset −1.98 eV, conduction offset +2.35 eV, dipole −1.38 eV and work of separation 0.69 J/m², with a bare ionisation energy of 6.22 eV for Lu₂O₃ and O–In nearest across (its joined cell's furthest atom, of In, moved 0.80 Å)"], "bonding": "shortest distance across 2.19 Å (O–In, the film's atom first); contacts within 1.17 times their covalent radii and 0.7 Å of both atoms' shortest: O–In 3.4 per nm² at 2.19–2.40 Å, Lu–P 5.4 per nm² at 2.78–3.34 Å, Lu–In 1.4 per nm² at 3.32–3.55 Å", "structure": {"cell_A": [[8.324, 5.886, 0.0], [-8.324, 11.772, 0.0], [0.0, 0.0, 53.76]], "symbols": "In P In P In P In P In P In P In P In P In P In P In P In P In P In P In P In P In P In P In P In P In P In P In P In P In P In P In P In P In P In P In P In P In P In P In P In P In P In P In P In P In P In P In P In P In P In P In P In P In P In P In P In P In P In P In P In P In P In P In P In P In P In P In P In P In P In P O Lu O O Lu Lu O O Lu O Lu O O O Lu Lu O O O Lu O Lu O O Lu Lu O O Lu O Lu O O O Lu Lu O O O Lu O Lu O O Lu Lu O O Lu O Lu O O O Lu Lu O O O Lu O Lu O O Lu Lu O O Lu O Lu O O O Lu Lu O O O Lu O Lu O O Lu Lu O O Lu O Lu O O O Lu Lu O O O Lu O Lu O O Lu Lu O O Lu O Lu O O O Lu Lu O O O Lu O Lu O O Lu Lu O O Lu O Lu O O O Lu Lu O O O Lu O Lu O O Lu Lu O O Lu O Lu O O O Lu Lu O O O Lu O Lu O O Lu Lu O O Lu O Lu O O O Lu Lu O O O Lu O Lu O O Lu Lu O O Lu O Lu O O O Lu Lu O O O Lu", "substrate_atoms": 132, "positions_from_the_learned_potential_A": [[4.16, 11.35, 7.46], [-2.08, 10.12, 6.8], [-2.08, 8.82, 9.02], [-4.16, 7.35, 9.12], [4.16, 11.75, 11.21], [-2.08, 10.27, 11.15], [-2.08, 8.83, 13.26], [-4.16, 7.36, 13.26], [-4.16, 5.89, 15.34], [-2.08, 10.3, 15.34], [-2.08, 8.83, 17.42], [-4.16, 7.36, 17.42], [-4.16, 5.89, 19.5], [-2.08, 10.3, 19.5], [-2.08, 8.83, 21.58], [-4.16, 7.36, 21.58], [-4.18, 5.97, 23.72], [-2.1, 10.29, 23.72], [-2.11, 8.91, 25.9], [-4.2, 7.39, 25.88], [3.93, 11.53, 27.76], [-1.98, 10.12, 28.16], [-4.16, 11.35, 7.46], [-2.08, 16.01, 6.8], [-2.08, 14.7, 9.02], [-4.16, 13.24, 9.12], [-4.16, 11.75, 11.21], [-2.08, 16.15, 11.15], [-2.08, 14.72, 13.26], [-4.16, 13.24, 13.26], [-4.16, 11.77, 15.34], [-2.08, 16.19, 15.34], [-2.08, 14.72, 17.42], [-4.16, 13.24, 17.42], [-4.16, 11.77, 19.5], [-2.08, 16.19, 19.5], [-2.08, 14.72, 21.58], [-4.16, 13.24, 21.58], [-4.16, 11.8, 23.75], [-2.02, 16.11, 23.68], [-2.06, 14.57, 25.75], [-4.13, 13.14, 25.99], [-3.89, 11.82, 28.33], [6.12, 4.41, 27.69], [-0.0, 17.24, 7.46], [2.08, 4.23, 6.8], [2.08, 2.93, 9.02], [0.0, 1.47, 9.12], [0.0, 17.64, 11.21], [2.08, 4.38, 11.15], [2.08, 2.94, 13.26], [0.0, 1.47, 13.26], [0.0, 0.0, 15.34], [2.08, 4.41, 15.34], [2.08, 2.94, 17.42], [0.0, 1.47, 17.42], [0.0, 0.0, 19.5], [2.08, 4.41, 19.5], [2.08, 2.94, 21.58], [0.0, 1.47, 21.58], [-8.3, 11.77, 23.63], [2.08, 4.36, 23.72], [2.19, 2.94, 25.88], [0.01, 1.61, 25.65], [-0.1, 17.4, 27.27], [2.14, 4.51, 27.94], [-0.0, 5.47, 7.46], [2.08, 10.12, 6.8], [2.08, 8.82, 9.02], [0.0, 7.35, 9.12], [0.0, 5.87, 11.21], [2.08, 10.27, 11.15], [2.08, 8.83, 13.26], [-0.0, 7.36, 13.26], [0.0, 5.89, 15.34], [2.08, 10.3, 15.34], [2.08, 8.83, 17.42], [-0.0, 7.36, 17.42], [0.0, 5.89, 19.5], [2.08, 10.3, 19.5], [2.08, 8.83, 21.58], [-0.0, 7.36, 21.58], [0.0, 5.89, 23.68], [2.06, 10.36, 23.59], [2.01, 8.69, 25.47], [-0.09, 7.32, 25.79], [-0.1, 5.65, 27.77], [2.15, 9.82, 27.64], [-0.0, 11.35, 7.46], [-6.24, 10.12, 6.8], [2.08, 14.7, 9.02], [0.0, 13.24, 9.12], [0.0, 11.75, 11.21], [-6.24, 10.27, 11.15], [2.08, 14.72, 13.26], [0.0, 13.24, 13.26], [0.0, 11.77, 15.34], [-6.24, 10.3, 15.34], [2.08, 14.72, 17.42], [0.0, 13.24, 17.42], [0.0, 11.77, 19.5], [-6.24, 10.3, 19.5], [2.08, 14.72, 21.58], [0.0, 13.24, 21.58], [-0.03, 11.79, 23.68], [-6.23, 10.3, 23.68], [-6.26, 8.89, 25.8], [0.07, 13.18, 25.86], [0.2, 11.32, 27.63], [-6.26, 10.43, 27.87], [4.16, 5.47, 7.46], [-2.08, 4.23, 6.8], [6.25, 8.82, 9.02], [4.16, 7.35, 9.12], [4.16, 5.87, 11.21], [-2.08, 4.38, 11.15], [6.24, 8.83, 13.26], [4.16, 7.36, 13.26], [4.16, 5.89, 15.34], [-2.08, 4.41, 15.34], [6.24, 8.83, 17.42], [4.16, 7.36, 17.42], [4.16, 5.89, 19.5], [-2.08, 4.41, 19.5], [6.24, 8.83, 21.58], [4.16, 7.36, 21.58], [4.2, 5.74, 23.49], [-2.11, 4.49, 23.59], [-2.09, 3.08, 25.66], [4.21, 7.47, 25.34], [4.11, 5.72, 27.0], [-2.19, 4.24, 27.86], [0.12, 3.93, 46.96], [-1.75, 8.72, 46.74], [-2.0, 6.61, 46.88], [2.64, 10.18, 46.74], [0.15, 6.02, 46.56], [4.3, 8.96, 46.52], [6.12, 7.87, 46.73], [2.28, 14.39, 46.37], [2.06, 3.36, 46.38], [0.2, 8.26, 46.34], [-1.02, 3.23, 45.29], [3.3, 7.99, 44.99], [-2.75, 8.51, 44.94], [5.24, 9.98, 44.97], [-2.69, 6.24, 44.86], [-6.84, 12.17, 44.95], [3.52, 12.45, 44.7], [-0.6, 5.38, 44.67], [0.94, 2.49, 44.72], [-4.93, 8.79, 44.6], [0.19, 17.19, 43.35], [4.49, 8.82, 43.22], [-1.64, 2.37, 43.27], [1.93, 5.3, 43.07], [2.24, 11.95, 43.0], [-1.89, 9.01, 42.99], [2.58, 9.78, 42.93], [-2.16, 6.81, 42.77], [0.02, 6.25, 42.77], [-3.99, 9.67, 42.66], [-7.24, 12.14, 41.41], [3.57, 12.59, 41.33], [5.09, 9.66, 41.32], [0.99, 2.63, 41.26], [-1.15, 2.92, 41.17], [-5.3, 8.82, 41.17], [-0.71, 5.03, 41.08], [7.28, 6.55, 41.01], [1.22, 7.09, 41.0], [-2.81, 5.88, 40.92], [4.27, 6.82, 39.67], [2.38, 11.76, 39.6], [-6.12, 12.45, 39.59], [-1.77, 7.09, 39.43], [4.34, 9.01, 39.35], [0.18, 6.07, 39.35], [2.13, 5.04, 39.27], [-1.85, 2.62, 39.11], [6.3, 6.26, 39.1], [4.42, 11.19, 39.03], [-5.16, 9.19, 37.78], [-0.86, 5.04, 37.7], [1.4, 2.63, 37.68], [1.07, 7.1, 37.62], [-6.82, 12.15, 37.53], [-2.67, 6.25, 37.53], [7.7, 6.56, 37.44], [3.59, 8.36, 37.38], [-3.21, 8.37, 37.36], [-0.73, 2.93, 37.28], [4.34, 11.29, 36.03], [0.32, 5.88, 35.96], [-5.83, 8.24, 35.95], [6.11, 8.25, 35.8], [-1.9, 9.01, 35.71], [2.26, 3.12, 35.71], [-1.59, 6.82, 35.63], [-6.3, 12.71, 35.48], [4.2, 9.19, 35.47], [0.18, 3.78, 35.39], [-3.08, 6.23, 34.11], [-0.57, 0.83, 34.04], [0.92, 6.76, 34.04], [-3.18, 8.5, 34.02], [-5.3, 8.78, 33.84], [-1.15, 2.96, 33.87], [3.42, 7.98, 33.81], [3.09, 12.43, 33.62], [5.36, 9.99, 33.76], [-6.96, 11.73, 33.67], [-0.03, 4.0, 32.29], [-1.8, 8.88, 32.36], [-1.88, 6.62, 32.36], [2.38, 10.04, 32.03], [0.21, 6.15, 32.02], [4.34, 8.92, 32.0], [6.3, 7.98, 31.93], [-5.98, 8.49, 31.68], [2.04, 3.25, 31.79], [0.23, 8.33, 31.66], [-1.09, 3.41, 30.49], [3.18, 7.84, 30.45], [-3.03, 8.49, 30.72], [-3.01, 4.46, 30.82], [-2.58, 6.4, 30.34], [-6.86, 12.1, 30.33], [3.59, 12.57, 29.66], [-0.49, 5.79, 29.94], [0.67, 2.23, 30.14], [-4.86, 8.9, 29.96], [0.12, 12.76, 46.96], [6.58, 5.78, 46.74], [-2.0, 15.44, 46.88], [-5.68, 13.13, 46.74], [0.15, 14.85, 46.56], [-4.03, 11.91, 46.52], [-2.2, 10.81, 46.73], [2.28, 5.56, 46.37], [2.06, 12.19, 46.38], [0.2, 17.09, 46.34], [-1.02, 12.06, 45.29], [-5.02, 10.93, 44.99], [5.57, 5.56, 44.94], [-3.09, 12.92, 44.97], [-2.69, 15.06, 44.86], [1.49, 9.22, 44.95], [3.52, 3.63, 44.7], [-0.6, 14.21, 44.67], [0.94, 11.32, 44.72], [3.39, 5.85, 44.6], [0.19, 8.36, 43.35], [-3.83, 11.76, 43.22], [-1.64, 11.2, 43.27], [1.93, 14.13, 43.07], [2.24, 3.12, 43.0], [6.43, 6.07, 42.99], [-5.75, 12.72, 42.93], [-2.16, 15.64, 42.77], [0.02, 15.08, 42.77], [4.34, 6.73, 42.66], [1.09, 9.2, 41.41], [3.57, 3.76, 41.33], [-3.24, 12.6, 41.32], [0.99, 11.45, 41.26], [-1.15, 11.75, 41.17], [3.03, 5.87, 41.17], [-0.71, 13.86, 41.08], [-1.04, 9.49, 41.01], [1.22, 15.92, 41.0], [-2.81, 14.71, 40.92], [-4.06, 9.77, 39.67], [2.38, 2.93, 39.6], [2.21, 9.5, 39.59], [-1.77, 15.92, 39.43], [-3.98, 11.95, 39.35], [0.18, 14.89, 39.35], [2.13, 13.87, 39.27], [-1.85, 11.45, 39.11], [-2.03, 9.2, 39.1], [-3.91, 14.13, 39.03], [3.17, 6.25, 37.78], [-0.86, 13.87, 37.7], [1.4, 11.46, 37.68], [1.07, 15.93, 37.62], [1.51, 9.21, 37.53], [-2.67, 15.08, 37.53], [-0.63, 9.5, 37.44], [-4.73, 11.3, 37.38], [5.11, 5.42, 37.36], [-0.73, 11.76, 37.28], [-3.98, 14.23, 36.03], [0.32, 14.71, 35.96], [2.5, 5.3, 35.95], [-2.22, 11.19, 35.8], [6.42, 6.06, 35.71], [2.26, 11.95, 35.71], [-1.59, 15.65, 35.63], [2.02, 9.77, 35.48], [-4.12, 12.13, 35.47], [0.18, 12.61, 35.39], [-3.11, 15.1, 34.11], [-0.58, 9.69, 34.07], [0.95, 15.51, 34.02], [5.14, 5.57, 33.96], [3.0, 5.86, 33.9], [-1.12, 11.79, 33.89], [-4.86, 10.92, 33.74], [3.04, 3.58, 33.73], [-2.94, 12.99, 33.71], [1.36, 8.86, 33.63], [0.18, 12.63, 32.34], [6.55, 5.87, 32.29], [-1.92, 15.36, 32.33], [-5.98, 12.9, 32.12], [0.17, 14.84, 32.02], [-3.96, 12.02, 31.99], [-2.04, 11.0, 31.99], [2.28, 5.51, 31.88], [2.18, 12.14, 31.58], [0.27, 17.01, 31.68], [-1.0, 12.16, 30.5], [-4.94, 11.03, 30.32], [5.5, 5.55, 30.49], [-3.05, 12.92, 30.04], [-2.59, 15.09, 30.27], [1.54, 9.17, 30.28], [3.66, 3.54, 30.56], [-0.59, 14.2, 30.16], [0.84, 11.25, 29.95], [3.49, 5.72, 30.2]], "relaxed_positions_A": [[4.16, 11.35, 7.46], [-2.08, 10.12, 6.8], [-2.08, 8.82, 9.02], [-4.16, 7.35, 9.12], [4.16, 11.75, 11.21], [-2.08, 10.27, 11.15], [-2.08, 8.83, 13.26], [-4.16, 7.36, 13.26], [-4.16, 5.89, 15.34], [-2.08, 10.3, 15.34], [-2.08, 8.83, 17.42], [-4.16, 7.36, 17.42], [-4.16, 5.89, 19.5], [-2.08, 10.3, 19.5], [-2.08, 8.83, 21.58], [-4.16, 7.36, 21.58], [-4.18, 5.98, 23.74], [-2.1, 10.29, 23.72], [-2.11, 8.94, 25.91], [-4.19, 7.38, 25.92], [3.94, 11.5, 27.81], [-1.96, 10.12, 28.19], [-4.16, 11.35, 7.46], [-2.08, 16.01, 6.8], [-2.08, 14.7, 9.02], [-4.16, 13.24, 9.12], [-4.16, 11.75, 11.21], [-2.08, 16.15, 11.15], [-2.08, 14.72, 13.26], [-4.16, 13.24, 13.26], [-4.16, 11.77, 15.34], [-2.08, 16.19, 15.34], [-2.08, 14.72, 17.42], [-4.16, 13.24, 17.42], [-4.16, 11.77, 19.5], [-2.08, 16.19, 19.5], [-2.08, 14.72, 21.58], [-4.16, 13.24, 21.58], [-4.16, 11.81, 23.76], [-2.01, 16.1, 23.69], [-2.07, 14.56, 25.76], [-4.13, 13.12, 26.01], [-3.9, 11.79, 28.39], [6.12, 4.4, 27.72], [-0.0, 17.24, 7.46], [2.08, 4.23, 6.8], [2.08, 2.93, 9.02], [0.0, 1.47, 9.12], [0.0, 17.64, 11.21], [2.08, 4.38, 11.15], [2.08, 2.94, 13.26], [0.0, 1.47, 13.26], [0.0, 0.0, 15.34], [2.08, 4.41, 15.34], [2.08, 2.94, 17.42], [0.0, 1.47, 17.42], [0.0, 0.0, 19.5], [2.08, 4.41, 19.5], [2.08, 2.94, 21.58], [0.0, 1.47, 21.58], [-8.3, 11.77, 23.63], [2.08, 4.36, 23.71], [2.2, 2.94, 25.89], [0.02, 1.6, 25.66], [-0.1, 17.36, 27.25], [2.16, 4.51, 27.94], [-0.0, 5.47, 7.46], [2.08, 10.12, 6.8], [2.08, 8.82, 9.02], [0.0, 7.35, 9.12], [0.0, 5.87, 11.21], [2.08, 10.27, 11.15], [2.08, 8.83, 13.26], [0.0, 7.36, 13.26], [0.0, 5.89, 15.34], [2.08, 10.3, 15.34], [2.08, 8.83, 17.42], [0.0, 7.36, 17.42], [0.0, 5.89, 19.5], [2.08, 10.3, 19.5], [2.08, 8.83, 21.58], [0.0, 7.36, 21.58], [0.0, 5.9, 23.69], [2.06, 10.37, 23.59], [2.0, 8.69, 25.46], [-0.11, 7.32, 25.82], [-0.1, 5.63, 27.8], [2.17, 9.77, 27.66], [-0.0, 11.35, 7.46], [-6.24, 10.12, 6.8], [2.08, 14.7, 9.02], [0.0, 13.24, 9.12], [0.0, 11.75, 11.21], [-6.24, 10.27, 11.15], [2.08, 14.72, 13.26], [0.0, 13.24, 13.26], [0.0, 11.77, 15.34], [-6.24, 10.3, 15.34], [2.08, 14.72, 17.42], [0.0, 13.24, 17.42], [0.0, 11.77, 19.5], [-6.24, 10.3, 19.5], [2.08, 14.72, 21.58], [0.0, 13.24, 21.58], [-0.03, 11.8, 23.7], [-6.23, 10.3, 23.68], [-6.25, 8.89, 25.81], [0.07, 13.18, 25.89], [0.24, 11.3, 27.68], [-6.26, 10.41, 27.91], [4.16, 5.47, 7.46], [-2.08, 4.23, 6.8], [6.25, 8.82, 9.02], [4.16, 7.35, 9.12], [4.16, 5.87, 11.21], [-2.08, 4.38, 11.15], [6.24, 8.83, 13.26], [4.16, 7.36, 13.26], [4.16, 5.89, 15.34], [-2.08, 4.41, 15.34], [6.24, 8.83, 17.42], [4.16, 7.36, 17.42], [4.16, 5.89, 19.5], [-2.08, 4.41, 19.5], [6.24, 8.83, 21.58], [4.16, 7.36, 21.58], [4.2, 5.73, 23.49], [-2.1, 4.5, 23.58], [-2.07, 3.08, 25.66], [4.21, 7.48, 25.32], [4.13, 5.7, 26.97], [-2.19, 4.2, 27.88], [0.12, 3.94, 46.91], [-1.75, 8.73, 46.68], [-2.0, 6.61, 46.82], [2.64, 10.19, 46.69], [0.15, 6.02, 46.5], [4.29, 8.97, 46.47], [6.12, 7.87, 46.68], [2.27, 14.39, 46.32], [2.06, 3.36, 46.32], [0.2, 8.26, 46.29], [-1.02, 3.24, 45.23], [3.3, 7.99, 44.94], [-2.76, 8.51, 44.89], [5.23, 9.98, 44.92], [-2.69, 6.24, 44.81], [-6.84, 12.17, 44.9], [3.51, 12.46, 44.65], [-0.6, 5.39, 44.62], [0.94, 2.49, 44.66], [-4.93, 8.79, 44.55], [0.19, 17.19, 43.3], [4.49, 8.82, 43.17], [-1.64, 2.37, 43.21], [1.93, 5.3, 43.02], [2.24, 11.95, 42.95], [-1.9, 9.01, 42.93], [2.57, 9.78, 42.88], [-2.16, 6.81, 42.71], [0.02, 6.25, 42.72], [-3.99, 9.68, 42.61], [-7.24, 12.14, 41.36], [3.56, 12.59, 41.28], [5.08, 9.66, 41.27], [0.98, 2.63, 41.21], [-1.15, 2.92, 41.11], [-5.3, 8.82, 41.12], [-0.72, 5.03, 41.03], [7.28, 6.55, 40.96], [1.21, 7.09, 40.95], [-2.81, 5.88, 40.87], [4.26, 6.83, 39.62], [2.38, 11.76, 39.54], [-6.12, 12.45, 39.53], [-1.77, 7.1, 39.38], [4.34, 9.01, 39.3], [0.17, 6.07, 39.3], [2.12, 5.04, 39.22], [-1.85, 2.63, 39.06], [6.29, 6.26, 39.05], [4.41, 11.19, 38.98], [-5.16, 9.19, 37.72], [-0.86, 5.04, 37.64], [1.4, 2.64, 37.63], [1.07, 7.1, 37.57], [-6.82, 12.15, 37.48], [-2.67, 6.26, 37.48], [7.69, 6.56, 37.39], [3.59, 8.36, 37.33], [-3.21, 8.37, 37.31], [-0.73, 2.93, 37.23], [4.34, 11.29, 35.98], [0.32, 5.89, 35.9], [-5.83, 8.25, 35.89], [6.1, 8.25, 35.74], [-1.9, 9.01, 35.66], [2.26, 3.12, 35.66], [-1.59, 6.83, 35.58], [-6.3, 12.71, 35.43], [4.2, 9.19, 35.41], [0.18, 3.78, 35.34], [-3.09, 6.23, 34.09], [-0.58, 0.83, 34.01], [0.93, 6.76, 34.01], [-3.19, 8.5, 33.98], [-5.3, 8.77, 33.81], [-1.16, 2.95, 33.84], [3.41, 7.99, 33.78], [3.09, 12.43, 33.61], [5.36, 10.0, 33.73], [-6.97, 11.72, 33.64], [-0.04, 3.99, 32.28], [-1.8, 8.87, 32.34], [-1.88, 6.63, 32.36], [2.38, 10.04, 32.03], [0.2, 6.14, 32.03], [4.34, 8.95, 31.99], [6.28, 7.98, 31.94], [-5.99, 8.46, 31.69], [2.04, 3.25, 31.79], [0.23, 8.31, 31.67], [-1.09, 3.39, 30.51], [3.18, 7.84, 30.48], [-3.02, 8.48, 30.7], [-3.0, 4.43, 30.8], [-2.59, 6.39, 30.37], [-6.83, 12.12, 30.36], [3.57, 12.54, 29.71], [-0.52, 5.78, 29.97], [0.68, 2.24, 30.19], [-4.87, 8.88, 30.0], [0.12, 12.76, 46.91], [6.58, 5.78, 46.68], [-2.0, 15.44, 46.82], [-5.69, 13.13, 46.69], [0.15, 14.85, 46.5], [-4.03, 11.91, 46.47], [-2.21, 10.82, 46.68], [2.27, 5.56, 46.32], [2.06, 12.19, 46.32], [0.2, 17.09, 46.29], [-1.02, 12.07, 45.23], [-5.03, 10.93, 44.94], [5.57, 5.56, 44.89], [-3.09, 12.92, 44.92], [-2.69, 15.07, 44.81], [1.48, 9.23, 44.9], [3.51, 3.63, 44.65], [-0.6, 14.22, 44.62], [0.94, 11.32, 44.66], [3.39, 5.85, 44.55], [0.19, 8.37, 43.3], [-3.84, 11.76, 43.17], [-1.64, 11.2, 43.21], [1.93, 14.13, 43.02], [2.24, 3.12, 42.95], [6.43, 6.07, 42.93], [-5.75, 12.72, 42.88], [-2.16, 15.64, 42.71], [0.02, 15.08, 42.72], [4.33, 6.73, 42.61], [1.08, 9.2, 41.36], [3.56, 3.76, 41.28], [-3.24, 12.6, 41.27], [0.98, 11.46, 41.21], [-1.15, 11.75, 41.11], [3.02, 5.88, 41.12], [-0.72, 13.86, 41.03], [-1.05, 9.5, 40.96], [1.21, 15.92, 40.95], [-2.81, 14.71, 40.87], [-4.06, 9.77, 39.62], [2.38, 2.93, 39.54], [2.21, 9.51, 39.53], [-1.77, 15.92, 39.38], [-3.99, 11.95, 39.3], [0.17, 14.9, 39.3], [2.12, 13.87, 39.22], [-1.85, 11.45, 39.06], [-2.03, 9.2, 39.05], [-3.91, 14.14, 38.98], [3.16, 6.25, 37.72], [-0.86, 13.87, 37.64], [1.4, 11.47, 37.63], [1.07, 15.93, 37.57], [1.5, 9.21, 37.48], [-2.67, 15.09, 37.48], [-0.63, 9.5, 37.39], [-4.74, 11.3, 37.33], [5.11, 5.43, 37.31], [-0.73, 11.76, 37.23], [-3.99, 14.24, 35.98], [0.32, 14.72, 35.9], [2.5, 5.3, 35.89], [-2.22, 11.19, 35.74], [6.42, 6.07, 35.66], [2.26, 11.95, 35.66], [-1.59, 15.66, 35.58], [2.02, 9.77, 35.43], [-4.13, 12.13, 35.41], [0.18, 12.61, 35.34], [-3.11, 15.1, 34.09], [-0.58, 9.68, 34.04], [0.96, 15.5, 33.99], [5.14, 5.57, 33.94], [3.01, 5.86, 33.87], [-1.13, 11.78, 33.86], [-4.87, 10.92, 33.73], [3.06, 3.59, 33.71], [-2.95, 12.99, 33.68], [1.36, 8.85, 33.61], [0.16, 12.65, 32.32], [6.56, 5.87, 32.28], [-1.9, 15.38, 32.34], [-5.96, 12.91, 32.13], [0.17, 14.84, 32.0], [-3.96, 11.99, 32.01], [-2.05, 10.98, 32.0], [2.26, 5.51, 31.87], [2.15, 12.14, 31.59], [0.28, 17.02, 31.68], [-1.01, 12.17, 30.52], [-4.96, 10.98, 30.39], [5.5, 5.53, 30.51], [-3.07, 12.91, 30.09], [-2.62, 15.09, 30.3], [1.55, 9.16, 30.3], [3.64, 3.56, 30.56], [-0.63, 14.19, 30.17], [0.82, 11.26, 29.97], [3.49, 5.72, 30.22]], "largest_force_eV_per_A": 0.048}, "notes_on_the_results": {"known_limit": "Where our DFT code holds a lanthanide's 4f shell in the core, it uses pslibrary's PAW files with an added f projector. That projector was set by agreement with VASP, so a repeat in VASP isn't wholly independent. Our DFT code often warns that a k-mesh, which is shifted off Γ, lacks the crystal's symmetry. For 107 bulk crystals with that warning, the HSE06 gaps were within 0.1 eV of VASP's. Its effect on the slabs is untested. "}, "run_times": ["structure search with the learned potential PET-MAD and D3 (332 atoms): 1,082 s on 16 vCPUs (AMD EPYC).", "r²SCAN+rVV10 potentials and edges of a bulk crystal in our DFT code (2 atoms): 13 s on 16 vCPUs (Intel Xeon).", "HSE06 band edges of a bulk crystal in our DFT code (2 atoms): 19 s on 16 vCPUs (Intel Xeon).", "r²SCAN+rVV10 potentials and edges of a bulk crystal in our DFT code (40 atoms): 13 s on 16 vCPUs (AMD EPYC).", "HSE06 band edges of a bulk crystal in our DFT code (40 atoms): 102 s on 60 vCPUs (AMD EPYC).", "r²SCAN+rVV10 relaxation of a slab in our DFT code, 3 runs (332 atoms): 4,445 to 14,342 s each on 60 vCPUs (Intel Xeon).", "r²SCAN+rVV10 single point of a slab in our DFT code, 2 runs (332 atoms): 1,638 to 4,056 s each on 60 vCPUs (Intel Xeon).", "r²SCAN+rVV10 relaxation of a slab in our DFT code (132 atoms): 129 s on 16 vCPUs (AMD EPYC).", "r²SCAN+rVV10 single point of a slab in our DFT code (132 atoms): 120 s on 16 vCPUs (AMD EPYC).", "r²SCAN+rVV10 relaxation of a slab in our DFT code, 2 runs (200 atoms): 1,487 to 1,801 s each on 16 vCPUs (AMD EPYC).", "r²SCAN+rVV10 single point of a slab in our DFT code, 2 runs (200 atoms): 528 to 533 s each on 16 vCPUs (AMD EPYC)."]}